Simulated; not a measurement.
{"property": "segregation of a dopant, solute or vacancy to a planar fault", "host": "Ge", "host_structure": "hexagonal-diamond", "fault": "I3 (T2) stacking fault on (0 0 0 1)", "guest": "C on a site of Ge, neutral", "series": ["Guests on sites of Ge at the I3 (T2) stacking fault on (0 0 0 1) in hexagonal-diamond Ge"], "definition": "A segregation energy is that of the cell with the guest at a site, less that with it at the reference, 11.9 Å from the fault's middle. A negative one means that the fault binds the guest. The record is for this charge alone, which needn't be the stable one.", "method": "r²SCAN in VASP 6.6.1, with plane waves and PAW, in a fixed periodic cell of 192 sites, in which the faults lie 26 Å apart and the guest 13.9 Å from its images. The learned potential PET-MAD, which knows no charge, relaxed 24 starts, with the guest or its neighbours pushed off each site. r²SCAN relaxed every atom, from each ideal site, shaken and without symmetry. It took the PAW files Ge and C, and our own optimiser moved the atoms. Any Bader charges are critic2's, on VASP's grid, and any moments are within the PAW spheres. The plane waves had a cutoff of 500 eV, with Gaussian smearing of 0.01 eV, and energies are taken to zero width. The k-mesh was 2×2×1, shifted off Γ. Each final structure was run with and without spin, unless it had closed shells and a gap of over 0.4 eV, and the lower state kept. HSE06 and PBEsol repeated the main sites as single points on r²SCAN's structures, at 500 and 500 eV. The structures were scaled by 1.004 for PBEsol, which brings the pure host to that functional's own volume. HSE06 began from r²SCAN's spin, at the one k-point (¼, ¼, ¼) and with a coarser grid for the orbitals, and its energies add r²SCAN's change from those to its own mesh and grid. There is no spin–orbit coupling, and no vibration or temperature. Neighbours are listed out to 2.99 Å, or to 1.22 times the nearest one's distance if that is more. The clean fault's and the perfect crystal's values are from smaller cells, with their own meshes and cutoffs.", "known_errors": "No segregation energy has been checked against a measurement. Wider or longer cells moved ten guests' energies by 0.003 eV (3%) on average, and at most by 0.019. A search with about three times the starts, and harder shakes, changed one of 32 cases drawn at random by over 0.01 eV: an interstitial H, by 0.08. None of those guests had a lone pair. Any checks and tests that are quoted were made in another program, our DFT code, on like cells. On 33 cases in semiconductors, the two programs' segregation energies differed on average by 0.005 eV (2%) in r²SCAN and 0.004 (2%) in HSE06, and at most by 0.04 of 1.5 eV.", "segregation_energy_on_the_site_nearest_the_fault's_middle_eV": {"r2SCAN": 0.002, "HSE06": 0.004, "PBEsol": 0.008}, "lowest_site_near_the_fault": {"height_ang": -4.52, "segregation_energy_eV": {"r2SCAN": -0.044, "HSE06": -0.036, "PBEsol": -0.033}}, "sites": [{"height_ang": -1.24, "segregation_energy_eV": {"r2SCAN": 0.002, "HSE06": 0.004, "PBEsol": 0.008}, "r2SCAN": {"without_the_guest": {"stacking": "hexagonal", "neighbours_ang": "3 Ge at 2.453, 1 Ge at 2.477"}, "neighbours_ang": "3 Ge at 2.102, 1 Ge at 2.136", "move_off_the_site_ang": 0.02, "bader_charge_e": -1.1, "gap_on_a_mesh_that_misses_the_band_edges_eV": 0.68}}, {"height_ang": -2.07, "segregation_energy_eV": {"r2SCAN": -0.04, "HSE06": -0.033, "PBEsol": -0.028}, "r2SCAN": {"without_the_guest": {"stacking": "cubic", "neighbours_ang": "4 Ge at 2.453"}, "neighbours_ang": "4 Ge at 2.105", "move_off_the_site_ang": 0.0, "bader_charge_e": -1.2, "gap_on_a_mesh_that_misses_the_band_edges_eV": 0.68}}, {"height_ang": -4.52, "segregation_energy_eV": {"r2SCAN": -0.044, "HSE06": -0.036, "PBEsol": -0.033}, "r2SCAN": {"without_the_guest": {"stacking": "cubic", "neighbours_ang": "4 Ge at 2.453"}, "neighbours_ang": "4 Ge at 2.106", "move_off_the_site_ang": 0.0, "bader_charge_e": -1.2, "gap_on_a_mesh_that_misses_the_band_edges_eV": 0.7}}, {"height_ang": -5.35, "segregation_energy_eV": {"r2SCAN": 0.009}, "r2SCAN": {"without_the_guest": {"stacking": "hexagonal", "neighbours_ang": "3 Ge at 2.453, 1 Ge at 2.474"}, "neighbours_ang": "3 Ge at 2.103, 1 Ge at 2.134", "move_off_the_site_ang": 0.01, "bader_charge_e": -1.1, "gap_on_a_mesh_that_misses_the_band_edges_eV": 0.7}}, {"height_ang": -11.12, "segregation_energy_eV": {"r2SCAN": 0.002}, "r2SCAN": {"without_the_guest": {"stacking": "hexagonal", "neighbours_ang": "3 Ge at 2.454, 1 Ge at 2.472"}, "neighbours_ang": "3 Ge at 2.100, 1 Ge at 2.131", "move_off_the_site_ang": 0.02, "bader_charge_e": -1.2, "gap_on_a_mesh_that_misses_the_band_edges_eV": 0.72}}, {"height_ang": 11.95, "role": "the reference", "stands_at_eV": 0.0, "r2SCAN": {"without_the_guest": {"stacking": "hexagonal", "neighbours_ang": "3 Ge at 2.454, 1 Ge at 2.472"}, "neighbours_ang": "3 Ge at 2.100, 1 Ge at 2.131", "move_off_the_site_ang": 0.01, "bader_charge_e": -1.2, "gap_on_a_mesh_that_misses_the_band_edges_eV": 0.71}}], "change_in_the_fault's_energy_for_each_percent_of_those_sites_mJ_per_m2": {"about": "It's an estimate for dilute guests spread at random, with no segregation. One part sums the energies on the 8 atomic planes of Ge nearest the fault, and is uncertain by about 0.5, from the reference alone. The other is from the fault's own stress, as each per cent changes the lattice by −0.385%, taken as alike along all axes.", "r2SCAN": 1.9, "its_parts": {"from_the_sites": -1.7}}, "relaxation_volume_at_the_reference_from_the_cell's_pressure_r2SCAN_ang3": -26.4, "clean_fault_r2SCAN": {"energy_mJ_per_m2": -93.2, "expansion_along_the_normal_ang": -0.052, "volume_for_each_site_ang3": 22.84}, "perfect_crystal_r2SCAN": {"space_group": "P6_3/mmc (194)", "unstrained_cell_to_which_the_indices_refer": {"a_ang": 4.0, "b_ang": 4.0, "c_ang": 6.608, "alpha": 90.0, "beta": 90.0, "gamma": 120.0}, "bulk_modulus_at_fixed_shape_and_sites_GPa": 74, "unstrained_gap_on_its_own_denser_mesh_eV": 0.1}, "structures_r2SCAN": {"about": "The atoms are those nearest the guest, in Å from it, with z along the fault's normal.", "cell_ang": [[11.999, -6.927, 0.0], [0.0, 13.855, 0.0], [0.0, 0.0, 26.379]], "at_a_height_of_-1.24_ang": ["C 0.000 0.000 0.000", "Ge -1.717 -0.991 -0.696", "Ge 0.001 1.984 -0.698", "Ge 1.719 -0.991 -0.698", "Ge -0.002 -0.001 2.136", "Ge -1.942 -1.121 -3.184", "Ge 0.000 2.242 -3.186", "Ge 1.942 -1.121 -3.186", "Ge -1.934 -3.387 0.023", "Ge 1.967 3.369 0.021", "Ge 3.901 0.019 0.021", "Ge 1.934 -3.387 0.021", "Ge -3.901 0.018 0.022", "Ge -1.967 3.369 0.021", "Ge -0.001 2.261 3.222", "Ge 1.958 -1.131 3.222", "Ge -1.959 -1.131 3.223"], "at_the_reference": ["C 0.000 0.000 0.000", "Ge 1.712 0.989 -0.703", "Ge -0.001 -1.980 -0.704", "Ge -1.715 0.990 -0.704", "Ge 0.000 0.001 2.131", "Ge 3.898 -0.020 0.018", "Ge 1.931 3.387 0.018", "Ge -1.968 -3.366 0.018", "Ge -3.899 -0.020 0.018", "Ge 1.967 -3.367 0.018", "Ge -1.934 3.388 0.018", "Ge 1.938 1.120 -3.213", "Ge -0.001 -2.240 -3.214", "Ge -1.941 1.120 -3.214", "Ge 1.959 1.132 3.216", "Ge -0.001 -2.263 3.216", "Ge -1.961 1.132 3.216", "Ge 0.000 0.000 -4.182"]}, "run_times": ["r²SCAN relaxation of the perfect crystal, in VASP (4 atoms): 275 s on 16 vCPUs (AMD EPYC).", "r²SCAN relaxation of a fault, with single points of it and of the perfect crystal, in VASP (16 atoms): 257 s on 32 vCPUs (AMD EPYC).", "a search of a guest's sites and forms on the learned potential PET-MAD (192 atoms): 81 s on 16 vCPUs (AMD EPYC).", "r²SCAN runs of the wide cell without a guest, in VASP, 2 runs (192 atoms): 893 to 2,757 s each on 32 vCPUs (AMD EPYC).", "r²SCAN relaxation and single point of a guest at one site, in VASP, 6 runs (192 atoms): 4,050 to 7,476 s each on 32 vCPUs (AMD EPYC).", "HSE06 single points on r²SCAN's structures, in VASP, 4 runs (192 atoms): 2,755 to 4,815 s each on 32 vCPUs (AMD EPYC).", "PBEsol search for the perfect crystal's volume, in VASP (4 atoms): 21 s on 16 vCPUs (AMD EPYC).", "PBEsol single points on r²SCAN's structures, in VASP, 4 runs (192 atoms): 1,632 to 2,507 s each on 32 vCPUs (AMD EPYC, Intel Xeon)."]}